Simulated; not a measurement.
{"reaction": "Ti(CH3)Cl3 + SiHCl3 → Ti(SiCl3)Cl3 + CH4", "what": "Silylation in the gas: the SiCl3 of SiHCl3 takes the place of CH3 on Ti, and that leaves with its H.", "about": "One reaction of two uncharged molecules in the gas. The first is a precursor for atomic layer or chemical vapour deposition, a fragment of one or the product of its earlier exchanges, and the other a co-reactant, etchant, by-product or radical that it may meet. Such reactions run where doses overlap, and are only analogues of those on a surface. The reaction was listed by rule, so the same pair may react faster in another way, and its molecules may never have been made. Each is taken as a monomer, though some, such as BH3 and many of Al's, dimerise. Formulas show which atoms are joined, and no multiple bonds.", "method": {"program": "PySCF 2.15.1, in Gaussian basis sets with density fitting. Elements beyond Kr have scalar-relativistic core potentials, and lighter ones no relativity.", "search": "The learned potential OrbMol-v2 searched each molecule's shapes, conformers and spins. It sought the path from random guesses with the bonds half made, and by drawing the free molecules together, and followed each saddle down on both sides. Isomers of one complex are taken to interconvert freely.", "structures": "The lowest few forms of each molecule and the lowest path's saddles were relaxed in ωB97X-D3(BJ), in def2-TZVP with def2-SVP on C and H. So were that path's intermediates, and the reactants' complex and the deepest one where the potential binds them by over 34 kJ/mol, in one whole spin. That functional also gave the harmonic vibrations (by finite differences), the dipoles, the Mayer bond orders and the Hirshfeld charges, whose free atoms are spherical, spin-restricted Hartree–Fock ones.", "energies": "Single points on those structures in def2-TZVPD, with no counterpoise correction. ωB97M-V is the main method, and each molecule has the spin that is lowest in it. Open shells are unrestricted, and so is a singlet saddle, pair's complex or molecule with a partly filled d shell, where ωB97X-D3(BJ) finds that lower. Those states were tested for stability only in that functional, from which the others start. The d⁰ molecules of Cr, Ru and Os were tested too, unless a doubt says otherwise, but are taken as open shells only where all four functionals prefer that by 8 kJ/mol or more, since exact exchange favours it. Other singlet molecules are restricted and untested. r²SCAN has no exact exchange, and usually puts barriers too low. Spin–orbit coupling is left out, but for the levels of free O, OH and halogen atoms, which are from separate first-order PBE0 runs in our DFT code.", "CCSD(T)": "On restricted Hartree–Fock orbitals with a frozen core, in def2-TZVPP, plus MP2's change on going to def2-QZVPP. It isn't extrapolated to a complete basis. Transition metals' outer s and p shells, and the d shells of Ga to Br and In to I, are correlated in these valence bases with no counterpoise correction, which overbinds their saddles and complexes (by up to 26 kJ/mol, or 39%, in a few tests in MP2).", "thermal_terms": "Ideal gases at 1 bar, of rigid rotors with unscaled harmonic vibrations, each in one conformer. The entropy of modes under about 100 cm⁻¹ is damped by Grimme's formula. All the methods share these terms.", "rates": "Transition-state theory from the free reactants over each saddle, with Eckart's tunnelling. That is in series with their meeting, as hard spheres 5 Å across, and with the products' parting, by detailed balance with such a meeting (or for a single product, with its falling apart at kT/h). They're forward rates, in the limit of high pressure, with any complex in a steady state. An error of 10 kJ/mol changes one eightfold at 300 °C. The shared entropies' error can be tenfold too, and isn't in the spread."}, "known_errors": ["Against measurements on small molecules, ωB97M-V missed three of our five marks. Its reaction enthalpies are off by 7 kJ/mol on average (8%) in 27 cases with no transition metal, which passed, and by 20 (24%) in 14 with one, which missed. Its 16 rates of abstraction are off threefold on average, which passed. Its 12 other rates are off twentyfold, and their changes between like cases by 106%, which missed. The worst are its only two of transition metals: Ti(NMe2)4 with NH3 is ten million times too slow, for no known reason, and Fe(CO)4 with H2, which changes spin, 20,000 times too fast. Its 20 activation energies are off by 7 kJ/mol (42%), which missed. In that order CCSD(T), which lacks that Ti case, is off by 6%, 16%, elevenfold, eightfold and 21%. Four more cases have no calculated rate. Nearly all the rates are of silanes and germanes, and none is of Mo, W, Ru, Rh or Ir, nor of an exchange between centres, a silylation, an addition to an oxo or a transfer of O.", "In 47 random cases with a rate, most of them small, a separate search from other random starts gave one over ten times higher in 1 (2%), by 300,000 times, and over ten times lower in 2.", "DFT refines only the potential's lowest saddle for a stage, unless that fails. "], "molecules": {"Ti(CH3)Cl3": {"spin": "singlet", "reacting_bonds": ["Ti–C 2.01 Å, order 1.20"], "dipole_D": 1.74, "symmetry_number": 3}, "SiHCl3": {"spin": "singlet", "reacting_bonds": ["H–Si 1.47 Å, order 0.94"], "dipole_D": 0.83, "symmetry_number": 3}, "Ti(SiCl3)Cl3": {"spin": "singlet", "reacting_bonds": ["Ti–Si 2.50 Å, order 0.92"], "dipole_D": 1.36, "symmetry_number": 3}, "CH4": {"spin": "singlet", "reacting_bonds": ["H–C 1.10 Å, order 1.00"], "dipole_D": 0.0, "symmetry_number": 12}}, "reaction_enthalpy_at_298_K_kJ_mol": {"ωB97M-V": -1.7, "PW6B95-D3(BJ)": -10.5, "PBE0-D3(BJ)": -9.7, "r²SCAN-D4": -0.2, "CCSD(T)": -0.8, "range": "10.3 kJ/mol, of values near zero", "signs": "too near zero to tell"}, "of_which_zero_point_kJ_mol": 4.6, "reaction_entropy_at_298_K_J_mol_K": -30.7, "ωB97M-V_reaction_free_energy_at_1_bar_kJ_mol": {"100 °C": 11.2, "200 °C": 16.6, "300 °C": 22.5, "400 °C": 28.7}, "paths": [{"whole_spin": "singlet", "tries": 192, "path": "The lowest found. A lower one may exist.", "stages": [{"saddle_between": "the reactants' complex and the products' complex, by descents in DFT", "imaginary_mode_cm-1": "1008i", "enthalpy_over_the_free_reactants_at_298_K_kJ_mol": {"ωB97M-V": 126.5, "PW6B95-D3(BJ)": 111.0, "PBE0-D3(BJ)": 99.3, "r²SCAN-D4": 105.8, "CCSD(T)": 117.9, "range": "27.2 kJ/mol, 24% of their mean size", "signs": "agree"}, "of_which_zero_point_kJ_mol": 1.9, "entropy_at_298_K_J_mol_K": -176.2, "parting": ["Ti–C 2.20 Å, order 0.82", "H–Si 1.72 Å, order 0.38"], "forming": ["Ti–Si 2.75 Å, order 0.49", "H–C 1.47 Å, order 0.32"], "other_bonds_between_the_two": ["Ti–H 1.76 Å, order 0.31"], "charge_on_the_first_reactants_atoms_e": 0.0, "structure_Å": "Ti 0.00 0.00 0.00; C -2.07 -0.34 0.66; H -1.88 -0.21 1.74; H -2.49 0.58 0.24; H -2.79 -1.16 0.53; Cl 0.22 0.46 -2.13; Cl 1.50 -1.20 1.04; Cl -0.04 1.96 1.04; Cl 1.24 -2.88 -2.02; Si -0.52 -2.47 -1.09; H -1.24 -1.24 -0.15; Cl -2.01 -2.49 -2.48; Cl -0.89 -3.94 0.27"}]}], "rates": {"°C": [100, 200, 300, 400], "log10_rate_constant_cm3_per_molecule_and_s": {"ωB97M-V": [-33.2, -29.5, -27.1, -25.3], "PW6B95-D3(BJ)": [-31.0, -27.8, -25.7, -24.1], "PBE0-D3(BJ)": [-29.4, -26.5, -24.6, -23.2], "r²SCAN-D4": [-30.3, -27.2, -25.2, -23.7], "CCSD(T)": [-32.0, -28.5, -26.3, -24.7], "range": [3.8, 3.0, 2.5, 2.1]}, "ωB97M-V_log10_chance_per_collision": [-23.6, -19.9, -17.6, -15.9], "ωB97M-V_limited_at_300_°C_by": "a saddle", "ωB97M-V_tunnelling_factor_at_the_highest_saddle": [2.1, 1.5, 1.3, 1.2]}, "run_times": ["search over shapes, conformers and spins, with the learned potential OrbMol-v2, 4 runs (5 to 8 atoms): 9 to 23 s each on 4 vCPUs (AMD EPYC, Intel Xeon).", "ωB97X-D3(BJ) relaxations and vibrations, and single points in four functionals, in PySCF, 2 runs (5 to 8 atoms): 83 to 237 s each on 8 vCPUs (AMD EPYC, Intel Xeon).", "ωB97X-D3(BJ) relaxations and vibrations, and single points in four functionals, in PySCF (8 atoms): 507 s on 16 vCPUs (Intel Xeon).", "ωB97X-D3(BJ) relaxations and vibrations, and single points in four functionals, in PySCF (5 atoms): 15 s on 4 vCPUs (AMD EPYC).", "search for a reaction's path, with the learned potential OrbMol-v2, 2 runs (13 atoms): 155 to 355 s each on 16 vCPUs (Intel Xeon).", "ωB97X-D3(BJ) saddle search and vibrations, and single points in four functionals, in PySCF (13 atoms): 3,451 s on 16 vCPUs (Intel Xeon).", "CCSD(T) in a triple-zeta basis, and MP2 in that and a quadruple-zeta one, in PySCF (13 atoms): 6,219 s on 32 vCPUs (AMD EPYC).", "CCSD(T) in a triple-zeta basis, and MP2 in that and a quadruple-zeta one, in PySCF (8 atoms): 796 s on 8 vCPUs (AMD EPYC).", "CCSD(T) in a triple-zeta basis, and MP2 in that and a quadruple-zeta one, in PySCF, 2 runs (5 atoms): 7 to 143 s each on 4 vCPUs (AMD EPYC).", "CCSD(T) in a triple-zeta basis, and MP2 in that and a quadruple-zeta one, in PySCF (8 atoms): 2,582 s on 16 vCPUs (AMD EPYC)."]}